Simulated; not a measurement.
{"reaction": "SiHCl3 + Al(C2H5)3 → SiHCl2CH2CH3 + Al(C2H5)2Cl", "what": "Exchange of ligands in the gas: Cl on Si changes places with C2H5 on the Al of Al(C2H5)3.", "about": "One reaction of two uncharged molecules in the gas. The first is a precursor for atomic layer or chemical vapour deposition, a fragment of one or the product of its earlier exchanges, and the other a co-reactant, etchant, by-product or radical that it may meet. Such reactions run where doses overlap, and are only analogues of those on a surface. The reaction was listed by rule, so the same pair may react faster in another way, and its molecules may never have been made. Each is taken as a monomer, though some, such as BH3 and many of Al's, dimerise. Formulas show which atoms are joined, and no multiple bonds.", "method": {"program": "PySCF 2.15.1, in Gaussian basis sets with density fitting. Elements beyond Kr have scalar-relativistic core potentials, and lighter ones no relativity.", "search": "The learned potential OrbMol-v2 searched each molecule's shapes, conformers and spins. It sought the path from random guesses with the bonds half made, and by drawing the free molecules together, and followed each saddle down on both sides. Isomers of one complex are taken to interconvert freely.", "structures": "The lowest few forms of each molecule and the lowest path's saddles were relaxed in ωB97X-D3(BJ), in def2-TZVP with def2-SVP on C and H. So were that path's intermediates, and the reactants' complex and the deepest one where the potential binds them by over 34 kJ/mol, in one whole spin. That functional also gave the harmonic vibrations (by finite differences), the dipoles, the Mayer bond orders and the Hirshfeld charges, whose free atoms are spherical, spin-restricted Hartree–Fock ones.", "energies": "Single points on those structures in def2-TZVPD, with no counterpoise correction. ωB97M-V is the main method, and each molecule has the spin that is lowest in it. Open shells are unrestricted, and so is a singlet saddle, pair's complex or molecule with a partly filled d shell, where ωB97X-D3(BJ) finds that lower. Those states were tested for stability only in that functional, from which the others start. The d⁰ molecules of Cr, Ru and Os were tested too, unless a doubt says otherwise, but are taken as open shells only where all four functionals prefer that by 8 kJ/mol or more, since exact exchange favours it. Other singlet molecules are restricted and untested. r²SCAN has no exact exchange, and usually puts barriers too low. Spin–orbit coupling is left out, but for the levels of free O, OH and halogen atoms, which are from separate first-order PBE0 runs in our DFT code.", "CCSD(T)": "On restricted Hartree–Fock orbitals with a frozen core, in def2-TZVPP, plus MP2's change on going to def2-QZVPP. It isn't extrapolated to a complete basis. Transition metals' outer s and p shells, and the d shells of Ga to Br and In to I, are correlated in these valence bases with no counterpoise correction, which overbinds their saddles and complexes (by up to 26 kJ/mol, or 39%, in a few tests in MP2).", "thermal_terms": "Ideal gases at 1 bar, of rigid rotors with unscaled harmonic vibrations, each in one conformer. The entropy of modes under about 100 cm⁻¹ is damped by Grimme's formula. All the methods share these terms.", "rates": "Transition-state theory from the free reactants over each saddle, with Eckart's tunnelling. That is in series with their meeting, as hard spheres 5 Å across, and with the products' parting, by detailed balance with such a meeting (or for a single product, with its falling apart at kT/h). They're forward rates, in the limit of high pressure, with any complex in a steady state. An error of 10 kJ/mol changes one eightfold at 300 °C. The shared entropies' error can be tenfold too, and isn't in the spread."}, "known_errors": ["Against measurements on small molecules, ωB97M-V missed three of our five marks. Its reaction enthalpies are off by 7 kJ/mol on average (8%) in 27 cases with no transition metal, which passed, and by 20 (24%) in 14 with one, which missed. Its 16 rates of abstraction are off threefold on average, which passed. Its 12 other rates are off twentyfold, and their changes between like cases by 106%, which missed. The worst are its only two of transition metals: Ti(NMe2)4 with NH3 is ten million times too slow, for no known reason, and Fe(CO)4 with H2, which changes spin, 20,000 times too fast. Its 20 activation energies are off by 7 kJ/mol (42%), which missed. In that order CCSD(T), which lacks that Ti case, is off by 6%, 16%, elevenfold, eightfold and 21%. Four more cases have no calculated rate. Nearly all the rates are of silanes and germanes, and none is of Mo, W, Ru, Rh or Ir, nor of an exchange between centres, a silylation, an addition to an oxo or a transfer of O.", "In 47 random cases with a rate, most of them small, a separate search from other random starts gave one over ten times higher in 1 (2%), by 300,000 times, and over ten times lower in 2.", "DFT refines only the potential's lowest saddle for a stage, unless that fails. "], "molecules": {"SiHCl3": {"spin": "singlet", "reacting_bonds": ["Si–Cl 2.03 Å, order 1.22"], "charges_e": ["Si +0.35"], "dipole_D": 0.83, "symmetry_number": 3}, "Al(C2H5)3": {"spin": "singlet", "reacting_bonds": ["Al–C 1.96 Å, order 1.03"], "charges_e": ["Al +0.57"], "dipole_D": 0.0, "symmetry_number": 3}, "SiHCl2CH2CH3": {"spin": "singlet", "reacting_bonds": ["Si–C 1.85 Å, order 1.10"], "charges_e": ["Si +0.36"], "dipole_D": 2.12, "symmetry_number": 1}, "Al(C2H5)2Cl": {"spin": "singlet", "reacting_bonds": ["Al–Cl 2.11 Å, order 1.14"], "charges_e": ["Al +0.56"], "dipole_D": 2.16, "symmetry_number": 2}}, "reaction_enthalpy_at_298_K_kJ_mol": {"ωB97M-V": -104.2, "PW6B95-D3(BJ)": -104.3, "PBE0-D3(BJ)": -104.6, "r²SCAN-D4": -104.6, "CCSD(T)": -105.0, "range": "0.8 kJ/mol, 1% of their mean size", "signs": "agree"}, "of_which_zero_point_kJ_mol": 4.6, "reaction_entropy_at_298_K_J_mol_K": 5.0, "ωB97M-V_reaction_free_energy_at_1_bar_kJ_mol": {"100 °C": -106.3, "200 °C": -107.0, "300 °C": -107.7, "400 °C": -108.4}, "paths": [{"whole_spin": "singlet", "tries": 208, "path": "The lowest found. A lower one may exist.", "stages": [{"saddle_between": "the reactants' complex and the products' complex, by descents in DFT", "imaginary_mode_cm-1": "58i", "enthalpy_over_the_free_reactants_at_298_K_kJ_mol": {"ωB97M-V": 48.8, "PW6B95-D3(BJ)": 38.8, "PBE0-D3(BJ)": 39.2, "r²SCAN-D4": 45.8, "range": "10.0 kJ/mol, 23% of their mean size", "signs": "agree"}, "of_which_zero_point_kJ_mol": 9.3, "entropy_at_298_K_J_mol_K": -205.0, "parting": ["Si–Cl 2.26 Å, order 0.72", "Al–C 2.20 Å, order 0.41"], "forming": ["Si–C 2.09 Å, order 0.72", "Al–Cl 2.26 Å, order 0.65"], "charge_on_the_first_reactants_atoms_e": -0.08, "structure_Å": "Cl 0.00 0.00 0.00; Si 1.30 1.73 0.66; H 2.76 1.55 0.55; Cl 0.43 3.52 1.24; Cl 1.23 0.88 2.61; Al -0.56 1.52 -1.58; C -0.60 0.69 -3.34; H 0.09 -0.17 -3.43; H -1.61 0.26 -3.44; C -0.35 1.69 -4.49; H -0.47 1.23 -5.48; H 0.66 2.12 -4.45; H -1.06 2.54 -4.45; C -2.01 2.68 -0.99; H -2.11 2.70 0.11; H -2.94 2.20 -1.36; C -1.91 4.11 -1.55; H -1.83 4.12 -2.65; H -2.79 4.72 -1.29; H -1.03 4.63 -1.15; C 1.44 2.38 -1.32; H 0.75 2.94 -2.00; H 1.96 3.27 -0.93; C 2.42 1.54 -2.15; H 2.85 2.12 -2.99; H 3.26 1.21 -1.52; H 1.96 0.64 -2.57"}], "lowest_complexes_found": [{"what": "the products' complex", "enthalpy_over_the_free_reactants_at_298_K_kJ_mol": {"ωB97M-V": -148.6, "PW6B95-D3(BJ)": -150.2, "PBE0-D3(BJ)": -149.3, "r²SCAN-D4": -145.3, "range": "4.9 kJ/mol, 3% of their mean size", "signs": "agree"}, "entropy_at_298_K_J_mol_K": -171.1, "parting": ["Si–Cl 3.38 Å, order 0.06", "Al–C 4.33 Å, order 0.00"], "forming": ["Si–C 1.85 Å, order 1.12", "Al–Cl 2.15 Å, order 0.99"], "other_bonds_between_the_two": ["Cl–Al 2.54 Å, order 0.34"], "charge_on_the_first_reactants_atoms_e": -0.02}, {"what": "the reactants' complex", "enthalpy_over_the_free_reactants_at_298_K_kJ_mol": {"ωB97M-V": -24.5, "PW6B95-D3(BJ)": -27.3, "PBE0-D3(BJ)": -24.1, "r²SCAN-D4": -20.7, "range": "6.6 kJ/mol, 27% of their mean size", "signs": "agree"}, "entropy_at_298_K_J_mol_K": -165.6, "parting": ["Si–Cl 2.06 Å, order 1.08", "Al–C 1.97 Å, order 1.05"], "forming": ["Si–C 3.65 Å, order 0.00", "Al–Cl 2.70 Å, order 0.21"], "charge_on_the_first_reactants_atoms_e": 0.19}]}], "rates": {"°C": [100, 200, 300, 400], "log10_rate_constant_cm3_per_molecule_and_s": {"ωB97M-V": [-23.9, -22.3, -21.1, -20.3], "PW6B95-D3(BJ)": [-22.5, -21.1, -20.2, -19.5], "PBE0-D3(BJ)": [-22.6, -21.2, -20.2, -19.5], "r²SCAN-D4": [-23.5, -21.9, -20.8, -20.1], "range": [1.4, 1.2, 0.9, 0.8]}, "ωB97M-V_log10_chance_per_collision": [-14.4, -12.8, -11.7, -10.9], "ωB97M-V_limited_at_300_°C_by": "a saddle", "ωB97M-V_tunnelling_factor_at_the_highest_saddle": [1.0, 1.0, 1.0, 1.0]}, "run_times": ["search over shapes, conformers and spins, with the learned potential OrbMol-v2, 4 runs (5 to 22 atoms): 15 to 98 s each on 4 vCPUs (AMD EPYC).", "ωB97X-D3(BJ) relaxations and vibrations, and single points in four functionals, in PySCF, 4 runs (5 to 22 atoms): 83 to 856 s each on 8 vCPUs (AMD EPYC, Intel Xeon).", "search for a reaction's path, with the learned potential OrbMol-v2, 2 runs (27 atoms): 604 to 1,412 s each on 16 vCPUs (AMD EPYC, Intel Xeon).", "ωB97X-D3(BJ) saddle search and vibrations, and single points in four functionals, in PySCF (27 atoms): 5,879 s on 16 vCPUs (Intel Xeon).", "ωB97X-D3(BJ) relaxation of a complex, its vibrations, and single points in four functionals, in PySCF, 2 runs (27 atoms): 2,562 to 2,569 s each on 16 vCPUs (AMD EPYC).", "CCSD(T) in a triple-zeta basis, and MP2 in that and a quadruple-zeta one, in PySCF (5 atoms): 143 s on 4 vCPUs (AMD EPYC).", "CCSD(T) in a triple-zeta basis, and MP2 in that and a quadruple-zeta one, in PySCF (22 atoms): 1,993 s on 32 vCPUs (AMD EPYC).", "CCSD(T) in a triple-zeta basis, and MP2 in that and a quadruple-zeta one, in PySCF (11 atoms): 360 s on 8 vCPUs (AMD EPYC).", "CCSD(T) in a triple-zeta basis, and MP2 in that and a quadruple-zeta one, in PySCF (16 atoms): 795 s on 16 vCPUs (AMD EPYC)."]}